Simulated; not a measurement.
{"series": "Ge at the Σ3 (112)[1-10] symmetric tilt boundary of fcc metals", "what_changes": "the host", "about": "These values are gathered from the members' own records, and the series may have further members that aren't given here. A pair of members is compared in the methods that have both. The methods disagree on it if two put it in opposite orders, each by more than any stated margin, and it's otherwise too close to tell if one is within that margin. Signs are counted likewise. A percentage is null where the mean size is within the margin. Agreement between methods doesn't show that they're right.", "quantities": [{"quantity": "segregation energy, in eV: the guest's lowest form at the boundary less its lowest in the bulk, so negative where it's bound", "methods_and_checks": ["r²SCAN relaxations, from a learned potential's search, with the other methods as single points on those structures, scaled to their own lattices. They're at 0 K, with one guest in a small periodic cell. In our tests on 14 cases in metals, twice the area moved the lowest segregation energy by 0.04 eV on average (6% of the mean size, and at most 0.20 eV), and the change in the work of separation by 0.05 eV on average (5% of the mean size, and at most 0.39 eV). Harder searches on other potentials found a form over 0.05 eV lower, in the bulk or at the boundary, in none of 40 random cases, and on the faces in 1 of 40. This sort missed its lab check, of segregation energies in metals. Differences between guests' enthalpies in one metal were off by 0.43 eV, or 139% of their measured size. The median of three of our higher-energy boundaries stood for a polycrystal. Ours is the lowest site's energy at 0 K, while a measurement is made hot, and averages over many sites."], "members": [{"member": "Cu", "r²SCAN": -0.11, "PBEsol": -0.11, "RPBE": -0.09}, {"member": "Rh", "r²SCAN": -0.34, "PBEsol": -0.35, "RPBE": -0.31}, {"member": "Ir", "r²SCAN": -0.58, "PBEsol": -0.59, "RPBE": -0.56}], "agreement": {"margin": 0.05, "all methods": {"on_each_member's_sign": {"agree": 3, "disagree": 0}, "on_each_pair's_order": {"agree": 3, "disagree": 0}}, "PBEsol against r²SCAN": {"on_each_member's_sign": {"agree": 3, "disagree": 0}, "on_each_pair's_order": {"agree": 3, "disagree": 0}, "mean_difference": -0.00667, "mean_absolute_difference_as_percent_of_the_mean_size": 1.9, "mean_absolute_difference_in_changes_between_members_as_percent_of_their_mean_size": 2.1}, "RPBE against r²SCAN": {"on_each_member's_sign": {"agree": 3, "disagree": 0}, "on_each_pair's_order": {"agree": 3, "disagree": 0}, "mean_difference": 0.0233, "mean_absolute_difference_as_percent_of_the_mean_size": 6.8, "mean_absolute_difference_in_changes_between_members_as_percent_of_their_mean_size": 2.1}}}, {"quantity": "change in the ideal work of separation, in eV for each guest, when the boundary is parted into two free faces, with the guest in its lowest form on or just under either face", "methods_and_checks": ["r²SCAN relaxations, from a learned potential's search, with the other methods as single points on those structures, scaled to their own lattices. They're at 0 K, with one guest in a small periodic cell. In our tests on 14 cases in metals, twice the area moved the lowest segregation energy by 0.04 eV on average (6% of the mean size, and at most 0.20 eV), and the change in the work of separation by 0.05 eV on average (5% of the mean size, and at most 0.39 eV). Harder searches on other potentials found a form over 0.05 eV lower, in the bulk or at the boundary, in none of 40 random cases, and on the faces in 1 of 40. This sort passed its lab check, of the sign of a guest's effect on cohesion in metals. Most of those measurements are loose, and the size of the change is unchecked."], "members": [{"member": "Cu", "r²SCAN": -0.8, "PBEsol": -0.73, "RPBE": -0.6}, {"member": "Rh", "r²SCAN": -1.01, "PBEsol": -1.04, "RPBE": -0.9}, {"member": "Ir", "r²SCAN": -2.01, "PBEsol": -2.0, "RPBE": -1.84}], "agreement": {"margin": 0.05, "all methods": {"on_each_member's_sign": {"agree": 3, "disagree": 0}, "on_each_pair's_order": {"agree": 3, "disagree": 0}}, "PBEsol against r²SCAN": {"on_each_member's_sign": {"agree": 3, "disagree": 0}, "on_each_pair's_order": {"agree": 3, "disagree": 0}, "mean_difference": 0.0167, "mean_absolute_difference_as_percent_of_the_mean_size": 2.9, "mean_absolute_difference_in_changes_between_members_as_percent_of_their_mean_size": 8.3}, "RPBE against r²SCAN": {"on_each_member's_sign": {"agree": 3, "disagree": 0}, "on_each_pair's_order": {"agree": 3, "disagree": 0}, "mean_difference": 0.16, "mean_absolute_difference_as_percent_of_the_mean_size": 12.6, "mean_absolute_difference_in_changes_between_members_as_percent_of_their_mean_size": 7.4}}}]}